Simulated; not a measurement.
{"formula": "Ba2NiC2", "space_group": "P-3m1", "property": "a calculation that gave no result", "of": {"calculation": "magnetocrystalline anisotropy", "settings": {"functional": "r2SCAN", "self-consistent": false}}, "method": {"name": "magnetocrystalline anisotropy, for the crystal as relaxed in r²SCAN", "program": "dft"}, "notes": ["The remaining notes are on the crystal's structure and ground state.", "r²SCAN can give a metal moments that are too large, or that the real one lacks, and can choose the wrong order."], "structure": {"cell": {"a": 5.168, "c": 4.931}, "sites": [["Ba", "2d", "1/3", "2/3", 0.2859], ["Ni", "1a", 0, 0, 0], ["C", "2c", 0, 0, 0.3675]], "relaxed_in": "r²SCAN", "starting_structure": "a guess, made by putting other elements into another crystal's structure, and relaxing or resizing it with learned potentials"}, "ground_state": {"method": "r²SCAN", "program": "dft", "energy_above_hull_meV_per_atom": 0, "magnetic_order": "ferromagnetic", "kind_of_order_is_decided_in_this_method": false}, "notes_on_the_results": {"notes": ["The anisotropy is not settled, since the spins' response to spin–orbit coupling could not be solved."]}, "run_times": {"this_calculation": ["r²SCAN single point with force-theorem magnetic anisotropy, stopped by an error (5 atoms, 392 k-points, spin-polarised): 15 s on 16 vCPUs (AMD EPYC)."]}}